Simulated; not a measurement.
{"material": "I4₁/amd BaCu₂O₂(100) on I4/m Ba₂CaWO₆(101)", "family": "junctions of semiconductors and insulators", "design": {"substrate": "Ba2CaWO6", "film": "BaCu2O2", "fit": 1}, "method": "One abrupt interface between two stoichiometric slabs in vacuum, at 0 K, with the film strained to the substrate. Indices are on the axes of each space group's standard setting. Each crystal was relaxed beforehand in r²SCAN+rVV10 in VASP. The learned potential PET-MAD ranked its faces and endings, and with D3 chose the arrangement, and but for magnetic metals and some other magnets set the film's thinning and inner displacements and each slab's far face, which DFT holds as they are. r²SCAN+rVV10 in our DFT code (PAW, 480 eV, dipole correction) relaxed up to 6 Å on each side of the interface, and the same atoms of each slab alone, for up to three pairs of endings. The values are those of the pair with the highest work of separation less the cost of its two cuts, which is the potential's less what the bare slabs gain in DFT. Band edges are those of the unstrained bulk crystals in HSE06, plus any spin–orbit shift from r²SCAN in VASP, lined up by the atoms' potentials in each slab's middle, and followed to the interface along any field there.", "check_against_measurements": {"summary": "The valence offsets were compared with published measurements on 103 pairs, whatever face was measured, and the conduction offsets on 40, many of them derived from measured gaps. They were 0.91 and 0.93 eV off (root mean square). Half of the valence offsets were within 0.38 eV, but 19 missed by over 1 eV, and the worst by 3.9 eV. Sorted afterwards, those with a face that is said to be made neutral by a partly filled plane, or with a warning of a field, did no better than predicting no change, and those with a gap of over 6 eV were about 1.2 eV off. The work and the dipole are unchecked. About a fifth of the library was added after this comparison: most of its magnets, ordered alloys and semimetals, every crystal of over 24 atoms, and those with Pr, Nd or a noble gas.", "properties": {"valence offset": {"bar": "missed, with a mean error in a change of 0.92 eV, against a bar of 0.35 and 1.76 for predicting no change", "least_change_taken_as_resolved": "0.95 eV"}, "conduction offset": {"bar": "missed, with a mean error in a change of 0.70 eV, against a bar of 0.35 and 1.42 for predicting no change", "least_change_taken_as_resolved": "0.95 eV"}}}, "known_limit": "Our DFT code often warns that a k-mesh, which is shifted off Γ, lacks the crystal's symmetry. For 107 bulk crystals with that warning, the HSE06 gaps were within 0.1 eV of VASP's. Its effect on the slabs is untested.", "warnings": ["Nothing tests how far the two crystals would react in time, or whether this interface could be grown. Other faces, endings or oxygen contents can give very different values."], "caution": "Some of these results are doubtful; see the notes after them.", "substrate": {"formula": "Ba2CaWO6", "space_group": "I4/m", "lattice_lengths_A": [5.925, 5.925, 8.382], "face": "(101)", "cells_in_the_ending": 2, "outer_planes_before_relaxing": "Ca, Ba₂O₆ at 1.3 Å, W₂ at 2.4 Å", "on_the_relaxed_bare_face": "each element's outermost atom lies at a depth of 0.0 Å for Ca, 0.9 Å for O, 1.2 Å for Ba and 2.1 Å for W", "hse06_gap_eV": 4.25, "r2scan_rvv10_gap_without_spin_orbit_coupling_eV": 3.27, "spin_orbit_coupling_included": true, "bare_ionisation_energy_eV": 4.25, "bare_electron_affinity_eV": 0.0}, "film": {"formula": "BaCu2O2", "space_group": "I4_1/amd", "lattice_lengths_A": [5.693, 5.693, 10.027], "face": "(100)", "cells_in_the_ending": 1, "outer_planes_before_relaxing": "Cu, Ba₂Cu₂O₄ at 1.4 Å, Cu₂ at 2.8 Å (the cut goes through a plane of Cu₂, and leaves it partly filled, with Cu)", "on_the_relaxed_bare_face": "each element's outermost atom lies at a depth of 0.0 Å for Cu, 0.4 Å for O and 0.4 Å for Ba", "note": "The lattice lengths are the unstrained crystal's, and the bare levels the strained film's.", "hse06_gap_eV": 2.58, "r2scan_rvv10_gap_without_spin_orbit_coupling_eV": 1.58, "spin_orbit_coupling_included": true, "bare_ionisation_energy_eV": 4.42, "bare_electron_affinity_eV": 1.83}, "fit": "1 cell of BaCu₂O₂(100) on 2 of Ba₂CaWO₆(101), with [010] along [1-1-1], in 60.8 Å² and 150 atoms; the film is strained by +4.1% and +2.4% in the plane and −2.0% along its normal", "values": {"valence_offset_eV": 1.47, "conduction_offset_eV": -0.19, "work_of_separation_J_per_m2": 1.52, "shortest_distance_across_A": 1.8, "interface_dipole_eV": 1.64, "alignment": "straddling (type I), with the lower conduction edge in BaCu₂O₂ and the higher valence edge in BaCu₂O₂"}, "standard_errors": {}, "definitions": {"valence_offset_eV": "The film's valence edge less the substrate's.", "conduction_offset_eV": "The film's conduction edge less the substrate's.", "work_of_separation_J_per_m2": "The energy to part the interface into two relaxed slabs, with the film still strained.", "shortest_distance_across_A": "The shortest distance between an atom of the substrate and one of the film.", "interface_dipole_eV": "How far joining raises the film's levels against the substrate's, from where a common vacuum level puts them."}, "search": ["the learned potential PET-MAD, with D3's dispersion, relaxed 32 placings, and has a work of separation of 1.59 J/m² for this one", "Ba₂CaWO₆(101) is made neutral by a partly filled outer plane, and ends, before relaxing and in 2 cells of its face, in Ca, Ba₂O₆ at 1.3 Å, W₂ at 2.4 Å", "BaCu₂O₂ ends, before relaxing and in one cell of its face, in Cu, Ba₂Cu₂O₄ at 1.4 Å, Cu₂ at 2.8 Å (the cut goes through a plane of Cu₂, and leaves it partly filled, with Cu)"], "other_endings": [], "bonding": "shortest distance across 1.80 Å (Cu–O, the film's atom first); contacts within 1.17 times their covalent radii and 0.7 Å of both atoms' shortest: Cu–O 1.6 per nm² at 1.80 Å, O–Ca 1.6 per nm² at 2.40 Å, Ba–O 6.6 per nm² at 2.67–3.17 Å, Cu–Ca 3.3 per nm² at 2.84–3.01 Å, O–Ba 3.3 per nm² at 2.87–2.94 Å, Cu–Ba 3.3 per nm² at 3.15–3.48 Å, Ba–Ba 1.6 per nm² at 3.53 Å", "structure": {"cell_A": [[2.962, 5.132, 0.0], [-8.887, 5.132, 0.0], [0.0, 0.0, 51.2]], "symbols": "Ca Ba Ba O O O O O O W W O O O O O O Ba Ba Ca Ca Ba Ba O O O O O O W W O O O O O O Ba Ba Ca Ca Ba Ba O O O O O O W W O O O O O O Ba Ba Ca Ca Ba Ba O O O O O O W W O O O O O O Ba Ba Ca Cu Ba Ba Cu Cu O O O O Cu Cu Ba Ba Cu Cu O O O O Cu Cu Ba Ba Cu Cu O O O O Cu Cu Ba Ba Cu Cu O O O O Cu Cu Ba Ba Cu Cu O O O O Cu Cu Ba Ba Cu Cu O O O O Cu Cu Ba Ba Cu Cu O O O O Cu", "substrate_atoms": 80, "positions_from_the_learned_potential_A": [[-2.92, 1.75, 6.7], [-3.12, 5.25, 7.97], [-8.71, 5.05, 7.85], [-1.65, 7.59, 7.75], [1.18, 2.42, 7.79], [0.35, 5.07, 7.74], [-5.77, 4.98, 7.86], [-4.4, 7.85, 7.92], [-1.5, 3.02, 7.63], [-5.93, 3.43, 8.85], [0.03, 3.43, 8.79], [-4.45, 4.07, 9.99], [1.44, 4.05, 9.94], [-3.02, 6.99, 10.04], [-0.24, 1.87, 9.91], [-7.19, 4.33, 10.04], [-1.27, 4.37, 9.94], [-0.03, 6.85, 10.18], [-5.9, 6.84, 10.01], [-2.95, 5.13, 11.33], [-0.01, 0.01, 11.31], [-5.92, 3.43, 12.51], [0.0, 3.43, 12.51], [-4.61, 6.04, 12.58], [1.32, 6.04, 12.58], [-2.96, 3.28, 12.62], [-5.92, 8.42, 12.62], [-7.32, 6.09, 12.65], [-1.4, 6.09, 12.65], [-5.92, 6.85, 13.72], [-2.96, 1.71, 13.72], [-4.53, 7.61, 14.8], [-1.57, 2.48, 14.8], [-5.92, 5.28, 14.83], [0.0, 5.28, 14.83], [-7.24, 7.65, 14.86], [-4.28, 2.52, 14.86], [-2.96, 5.14, 14.93], [0.0, 0.0, 14.93], [-5.92, 3.42, 16.14], [0.0, 3.42, 16.14], [-5.92, 6.85, 17.35], [-2.96, 1.71, 17.35], [-4.61, 9.46, 17.42], [-1.64, 4.33, 17.42], [-2.96, 6.7, 17.45], [0.0, 1.57, 17.45], [1.57, 4.37, 17.48], [-4.36, 4.37, 17.48], [0.0, 0.0, 18.56], [-2.96, 5.13, 18.56], [-7.49, 5.9, 19.64], [-1.57, 5.9, 19.64], [-5.92, 8.7, 19.67], [-2.96, 3.57, 19.67], [-1.32, 0.81, 19.7], [-4.28, 5.94, 19.7], [-5.92, 3.42, 19.77], [0.0, 3.42, 19.77], [-5.95, 6.86, 20.94], [0.01, 6.82, 20.96], [2.91, 5.12, 22.26], [-2.94, 5.12, 22.15], [1.36, 2.66, 22.33], [-1.62, 7.72, 22.31], [-5.89, 4.98, 22.29], [-0.09, 4.93, 22.21], [-1.35, 2.49, 22.43], [-4.34, 7.77, 22.29], [-0.04, 3.42, 23.48], [-2.99, 8.55, 23.4], [1.32, 4.55, 24.38], [-4.56, 4.14, 24.53], [0.27, 2.07, 24.7], [-3.05, 6.96, 24.53], [-1.47, 4.27, 24.43], [-7.26, 4.23, 24.51], [-5.91, 6.76, 24.32], [-0.1, 6.82, 24.42], [-3.08, 5.17, 25.85], [1.16, 5.63, 44.5], [-7.62, 7.27, 44.05], [-3.72, 8.55, 44.03], [-2.74, 2.71, 44.09], [-1.23, 5.31, 44.09], [-6.13, 9.83, 44.06], [-5.64, 5.76, 43.86], [-1.09, 3.49, 43.92], [-1.46, 7.12, 43.94], [-4.44, 5.4, 42.56], [2.01, 5.1, 42.37], [-1.6, 7.18, 41.25], [-0.92, 3.41, 41.24], [-5.73, 7.92, 41.28], [-7.23, 5.33, 41.29], [-3.17, 4.91, 41.31], [0.69, 5.77, 41.22], [-4.01, 8.62, 41.27], [-7.44, 7.18, 41.28], [1.76, 5.3, 39.84], [-4.17, 5.31, 39.84], [-7.5, 7.21, 38.44], [-3.8, 8.54, 38.44], [-2.69, 2.73, 38.44], [-1.2, 5.3, 38.44], [-6.03, 9.99, 38.44], [-5.27, 5.75, 38.44], [-0.99, 3.47, 38.44], [-1.42, 7.13, 38.44], [-4.17, 5.3, 37.05], [1.76, 5.31, 37.05], [-1.57, 7.21, 35.65], [-0.84, 3.4, 35.65], [-5.65, 7.87, 35.65], [-7.12, 5.3, 35.65], [-3.07, 4.86, 35.65], [0.66, 5.75, 35.66], [-3.96, 8.61, 35.65], [-7.34, 7.13, 35.65], [1.76, 5.3, 34.26], [-4.17, 5.31, 34.26], [-7.5, 7.21, 32.86], [-3.8, 8.54, 32.86], [-2.69, 2.73, 32.86], [-1.2, 5.3, 32.86], [-6.03, 9.99, 32.87], [-5.27, 5.75, 32.87], [-0.99, 3.47, 32.87], [-1.42, 7.13, 32.87], [-4.26, 5.32, 31.39], [1.74, 5.32, 31.49], [-1.62, 7.21, 30.0], [-0.87, 3.4, 30.21], [-5.54, 7.81, 30.02], [-6.97, 5.28, 30.05], [-3.23, 4.85, 29.96], [0.66, 5.76, 30.1], [-3.86, 8.58, 30.05], [-7.26, 7.11, 30.09], [1.8, 5.23, 28.76], [-4.29, 5.52, 28.6], [-7.62, 7.13, 27.38], [-3.48, 8.59, 26.89], [-2.49, 2.47, 27.42], [-0.7, 5.09, 27.41], [-5.83, 9.86, 27.52], [-4.99, 6.08, 26.99], [-0.9, 3.29, 27.67], [-1.19, 6.86, 27.18], [2.12, 4.74, 25.97]], "relaxed_positions_A": [[-2.92, 1.75, 6.7], [-3.12, 5.25, 7.97], [-8.71, 5.05, 7.85], [-1.65, 7.59, 7.75], [1.18, 2.42, 7.79], [0.35, 5.07, 7.74], [-5.77, 4.98, 7.86], [-4.4, 7.85, 7.92], [-1.5, 3.02, 7.63], [-5.93, 3.43, 8.85], [0.03, 3.43, 8.79], [-4.45, 4.07, 9.99], [1.44, 4.05, 9.94], [-3.02, 6.99, 10.04], [-0.24, 1.87, 9.91], [-7.19, 4.33, 10.04], [-1.27, 4.37, 9.94], [-0.03, 6.85, 10.18], [-5.9, 6.84, 10.01], [-2.95, 5.13, 11.33], [-0.01, 0.01, 11.31], [-5.92, 3.43, 12.51], [0.0, 3.43, 12.51], [-4.61, 6.04, 12.58], [1.32, 6.04, 12.58], [-2.96, 3.28, 12.62], [-5.92, 8.42, 12.62], [-7.32, 6.09, 12.65], [-1.4, 6.09, 12.65], [-5.92, 6.85, 13.72], [-2.96, 1.71, 13.72], [-4.53, 7.61, 14.8], [-1.57, 2.48, 14.8], [-5.92, 5.28, 14.83], [0.0, 5.28, 14.83], [-7.24, 7.65, 14.86], [-4.28, 2.52, 14.86], [-2.96, 5.14, 14.93], [0.0, 0.0, 14.93], [-5.92, 3.42, 16.14], [0.0, 3.42, 16.14], [-5.92, 6.85, 17.35], [-2.96, 1.71, 17.35], [-4.61, 9.46, 17.42], [-1.64, 4.33, 17.42], [-2.96, 6.7, 17.45], [0.0, 1.57, 17.45], [1.57, 4.37, 17.48], [-4.36, 4.37, 17.48], [0.0, 0.0, 18.56], [-2.96, 5.13, 18.56], [-7.49, 5.9, 19.64], [-1.57, 5.9, 19.64], [-5.92, 8.7, 19.67], [-2.96, 3.57, 19.67], [-1.32, 0.81, 19.7], [-4.28, 5.94, 19.7], [-5.92, 3.42, 19.77], [0.0, 3.42, 19.77], [-5.95, 6.85, 20.95], [0.01, 6.82, 20.98], [2.91, 5.12, 22.27], [-2.94, 5.12, 22.16], [1.36, 2.67, 22.32], [-1.63, 7.72, 22.29], [-5.9, 4.98, 22.28], [-0.1, 4.92, 22.2], [-1.34, 2.47, 22.43], [-4.34, 7.76, 22.29], [-0.05, 3.42, 23.48], [-2.99, 8.55, 23.41], [1.32, 4.55, 24.36], [-4.55, 4.14, 24.51], [0.28, 2.07, 24.7], [-3.04, 6.96, 24.52], [-1.47, 4.26, 24.43], [-7.25, 4.24, 24.5], [-5.9, 6.76, 24.34], [-0.1, 6.82, 24.44], [-3.08, 5.17, 25.86], [1.14, 5.64, 44.48], [-7.64, 7.27, 44.03], [-3.74, 8.56, 44.01], [-2.75, 2.71, 44.07], [-1.25, 5.31, 44.07], [-6.15, 9.84, 44.04], [-5.65, 5.77, 43.84], [-1.11, 3.49, 43.9], [-1.47, 7.13, 43.92], [-4.45, 5.4, 42.54], [2.0, 5.1, 42.35], [-1.62, 7.19, 41.23], [-0.93, 3.42, 41.22], [-5.74, 7.92, 41.26], [-7.24, 5.34, 41.27], [-3.18, 4.91, 41.29], [0.68, 5.77, 41.2], [-4.02, 8.62, 41.25], [-7.45, 7.19, 41.26], [1.75, 5.31, 39.82], [-4.18, 5.31, 39.82], [-7.51, 7.21, 38.42], [-3.82, 8.54, 38.42], [-2.7, 2.74, 38.42], [-1.21, 5.31, 38.42], [-6.04, 10.0, 38.42], [-5.28, 5.75, 38.42], [-1.0, 3.48, 38.42], [-1.43, 7.13, 38.42], [-4.18, 5.31, 37.03], [1.75, 5.31, 37.03], [-1.58, 7.21, 35.63], [-0.85, 3.41, 35.63], [-5.66, 7.87, 35.63], [-7.13, 5.31, 35.63], [-3.08, 4.86, 35.63], [0.65, 5.75, 35.64], [-3.97, 8.61, 35.63], [-7.35, 7.13, 35.63], [1.75, 5.31, 34.24], [-4.18, 5.31, 34.24], [-7.51, 7.21, 32.84], [-3.82, 8.54, 32.84], [-2.7, 2.74, 32.84], [-1.21, 5.31, 32.85], [-6.04, 10.0, 32.85], [-5.28, 5.75, 32.85], [-1.0, 3.48, 32.85], [-1.43, 7.13, 32.85], [-4.27, 5.32, 31.38], [1.74, 5.33, 31.47], [-1.62, 7.21, 30.01], [-0.88, 3.41, 30.2], [-5.56, 7.83, 30.01], [-7.0, 5.28, 30.03], [-3.25, 4.84, 29.94], [0.67, 5.81, 30.07], [-3.87, 8.58, 30.01], [-7.27, 7.12, 30.08], [1.81, 5.22, 28.75], [-4.3, 5.52, 28.58], [-7.64, 7.15, 27.38], [-3.5, 8.59, 26.94], [-2.51, 2.52, 27.42], [-0.7, 5.13, 27.42], [-5.83, 9.83, 27.51], [-4.99, 6.07, 26.97], [-0.91, 3.33, 27.64], [-1.19, 6.9, 27.17], [2.14, 4.72, 25.96]], "largest_force_eV_per_A": 0.016}, "notes_on_the_results": {"warnings": ["Ba₂CaWO₆'s bare levels, and so the dipole, are those of its partly filled plane, and may be far from a real surface's. So may the line-up, where the crystals hardly bond.", "In the slab of BaCu₂O₂, the elements' potentials have shifted from the bulk's by amounts that differ by 0.31 eV, and their mean places its edges.", "BaCu₂O₂'s bare levels, and so the dipole, are those of its partly filled plane, and may be far from a real surface's. So may the line-up, where the crystals hardly bond.", "Alone, the slab of BaCu₂O₂ has rearranged, moving an atom of Cu by 1.2 Å. Its bare levels are that slab's, and the work is measured against it."]}, "run_times": ["structure search with the learned potential PET-MAD and D3 (150 atoms): 522 s on 16 vCPUs (AMD EPYC).", "r²SCAN+rVV10 potentials and edges of a bulk crystal in our DFT code, 2 runs (10 atoms): 6 to 16 s each on 16 vCPUs (AMD EPYC, Intel Xeon).", "HSE06 band edges of a bulk crystal in our DFT code, 2 runs (10 atoms): 7 to 11 s each on 16 vCPUs (AMD EPYC).", "r²SCAN+rVV10 relaxation of a slab in our DFT code, 3 runs (70 to 150 atoms): 105 to 1,341 s each on 16 vCPUs (AMD EPYC, Intel Xeon).", "r²SCAN+rVV10 single point of a slab in our DFT code, 3 runs (70 to 150 atoms): 55 to 337 s each on 16 vCPUs (AMD EPYC, Intel Xeon)."]}